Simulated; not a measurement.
{"formula": "Y12Ga9Ge11", "space_group": "Amm2", "property": "Bader charges", "method": {"name": "r²SCAN, with Bader's analysis of the density", "program": "our DFT code", "known_error": "In our tests on over 100 crystals, our DFT code's and VASP's mean charges of an element differed by 0.01 e in the median, and by about 0.3 e at most, in perchlorates, where our DFT code's match a calculation with all the electrons."}, "notes": ["Sites are numbered by element in the order of the structure's list, and are given only where an element's atoms differ by 0.05 e or more.", "A Bader charge is not an oxidation state: in a salt it's usually smaller, and in an alloy it also counts how the atoms share the space.", "Our own script averages the atoms' charges, and gives any maximum of the density on a bond between two like atoms of a non-metal or metalloid to those atoms.", "Electrons between the atoms, as in an electride, count as an atom's unless the density has a maximum there."], "values": {"mean_charges_e": {"Y": 1.58, "Ga": -0.72, "Ge": -1.13}, "charges_of_unlike_sites_e": {"Ge1": -0.97, "Ge2": -0.97, "Ge3": -1.26, "Ge4": -1.17, "Ge5": -1.17}, "mean_basin_volumes_Å3": {"Y": 16.3, "Ga": 21.8, "Ge": 25.0}}, "structure": {"cell": {"a": 18.877, "b": 9.408, "c": 7.51}, "sites": [["Y", "2a", 0, 0, -0.0064], ["Y", "2b", 0.5, 0, 0], ["Y", "4c", 0.2491, 0, 0.6789], ["Y", "8f", 0.1247, 0.1992, 0.3363], ["Y", "8f", 0.3747, 0.1982, 0.3396], ["Ga", "2a", 0, 0, 0.3833], ["Ga", "4c", 0.0966, 0, 0.6524], ["Ga", "4c", 0.1507, 0, 0.0145], ["Ga", "4c", 0.3487, 0, 0.0159], ["Ga", "4c", 0.4005, 0, 0.6637], ["Ge", "2b", 0.5, 0, 0.3893], ["Ge", "4c", 0.2497, 0, 0.2892], ["Ge", "4d", 0, 0.2, 0.629], ["Ge", "4e", 0.5, 0.1979, 0.6345], ["Ge", "8f", 0.2495, 0.1985, 0.0442]], "relaxed_in": "r²SCAN", "starting_structure": "a guess, made by putting other elements into another crystal's structure, and relaxing or resizing it with learned potentials"}, "ground_state": {"method": "r²SCAN", "program": "our DFT code", "energy_above_hull_meV_per_atom": 2, "magnetic_order": "none"}, "run_times": {"this_property": ["Our DFT code, r²SCAN single point with Bader charges (32 atoms, 128 k-points): 99 s on 16 vCPUs (Intel Xeon)."]}}